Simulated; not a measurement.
{"series": "Local modes of N_O in polar orthorhombic HfO₂, by charge", "what_changes": "the charge", "about": "These values are gathered from the members' own records, and the series may have further members that aren't given here. A pair of members is compared in the methods that have both. The methods disagree on it if two put it in opposite orders, each by more than any stated margin, and it's otherwise too close to tell if one is within that margin. Signs are counted likewise. A percentage is null where the mean size is within the margin. Agreement between methods doesn't show that they're right.", "quantities": [{"quantity": "the harmonic wavenumber of the highest local vibrational mode of the defect's light atoms and their neighbours, in cm⁻¹", "methods_and_checks": ["Plane-wave PAW DFT in VASP, by finite displacements, in cells of 64 to 224 sites. Each method relaxes the defect itself, on one fixed lattice. A mode counts as local only outside the host's phonon bands, so a defect with none may still vibrate faster than one whose mode lies in a gap between them. Another method's value is for the mode that is highest in r²SCAN, though it may not be that method's own highest. It's r²SCAN's value times their ratio, which may be from a smaller cell or fewer k-points. A small v is a vacancy. For modes of heavier atoms, r²SCAN passed a check against 45 measured lines in semiconductors, with none in an oxide. It found no mode for one. Its harmonic values of the rest were 2.0% off on average and 9% at worst, and its changes between defects in one host were 8% off, with the right sign in 269 of the 270 that were over 3%. HSE06 was about 2% off, and PBEsol and RPBE 3 to 4% too low."], "members": [{"member": "+1", "note": "In r²SCAN it lies 2% above the host's phonon bands, but so near them that the longest longitudinal optical waves, which the cell lacks, may reach it. The light atom with the largest share is N (39%), which is nearest to O at 1.55 Å and Hf at 2.14 Å.", "r²SCAN": 799.0, "HSE06": 854.0, "PBEsol": 804.0, "RPBE": 783.0}, {"member": "+2", "note": "In r²SCAN it lies 21% above the host's phonon bands. The light atom with the largest share is N (54%), which is nearest to O at 1.41 Å and Hf at 2.10 Å.", "r²SCAN": 951.0, "HSE06": 1040.0, "PBEsol": 970.0, "RPBE": 928.0}, {"member": "+3", "note": "In r²SCAN it lies 18% above the host's phonon bands. The light atom with the largest share is N (62%), which is nearest to O at 1.45 Å and O at 1.46 Å.", "r²SCAN": 930.0, "HSE06": 995.0, "PBEsol": 929.0, "RPBE": 908.0}], "agreement": {"margin": 10.0, "all methods": {"on_each_member's_sign": {"agree": 3, "disagree": 0}, "on_each_pair's_order": {"agree": 3, "disagree": 0}}, "HSE06 against r²SCAN": {"on_each_member's_sign": {"agree": 3, "disagree": 0}, "on_each_pair's_order": {"agree": 3, "disagree": 0}, "mean_difference": 69.7, "mean_absolute_difference_as_percent_of_the_mean_size": 7.8, "mean_absolute_difference_in_changes_between_members_as_percent_of_their_mean_size": 22.4}, "PBEsol against r²SCAN": {"on_each_member's_sign": {"agree": 3, "disagree": 0}, "on_each_pair's_order": {"agree": 3, "disagree": 0}, "mean_difference": 7.67, "mean_absolute_difference_as_percent_of_the_mean_size": 0.9, "mean_absolute_difference_in_changes_between_members_as_percent_of_their_mean_size": 13.2}, "RPBE against r²SCAN": {"on_each_member's_sign": {"agree": 3, "disagree": 0}, "on_each_pair's_order": {"agree": 3, "disagree": 0}, "mean_difference": -20.3, "mean_absolute_difference_as_percent_of_the_mean_size": 2.3, "mean_absolute_difference_in_changes_between_members_as_percent_of_their_mean_size": 4.6}}}]}